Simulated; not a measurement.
{"material": "I4/mcm Ta₂Si(101) on Imma NiFe₂O₄(100) [spinel (110)]", "family": "metals on semiconductors and insulators", "design": {"substrate": "NiFe2O4", "film": "Ta2Si", "fit": 1}, "method": "One abrupt interface between two stoichiometric slabs in vacuum, at 0 K, with the film strained to the substrate. Indices are on the axes of each space group's standard setting. Each crystal was relaxed beforehand in r²SCAN+rVV10 in VASP. The learned potential PET-MAD ranked its faces and endings, and with D3 chose the arrangement, and but for magnetic metals and some other magnets set the film's thinning and inner displacements and each slab's far face, which DFT holds as they are. r²SCAN+rVV10 in our DFT code (PAW, 480 eV, dipole correction) relaxed up to 6 Å on each side of the interface, and the same atoms of each slab alone, for up to three pairs of endings. The values are those of the pair with the highest work of separation less the cost of its two cuts, which is the potential's less what the bare slabs gain in DFT. Band edges are those of the unstrained bulk crystals in HSE06, plus any spin–orbit shift from r²SCAN in VASP, lined up by the atoms' potentials in each slab's middle, and followed to the interface along any field there.", "check_against_measurements": {"summary": "The barriers were compared with published measurements on 249 pairs, whatever face was measured and with a pair's two barriers related by its measured gap, and were 0.45 eV off for electrons and 0.53 for holes (root mean square), with the largest misses on wide gaps. Their differences between two substrates under one metal beat predicting none, though for electrons only narrowly without the gaps of over 5 eV, but those between two metals on one substrate didn't: they were 0.44 eV off against 0.38, though 70% of those measured at 0.2 eV or more had the right sign. The works were compared with those of 62 pairs, mostly from liquid drops on ceramics or glass and then raised by 28% (the median by which the solid metals' calculated surface energies exceed their liquids' measured surface tensions), and were 0.76 J/m² too high on average, most of all on nitrides, SiC and diamond, and their differences were worse than predicting none (1.04 against 0.54 J/m²). The dipole is unchecked. Where two metals' barriers were calculated to differ by 0.65 eV or more, the measured difference was typically a third of that, so a ranking of metals is the calculation's, and may not hold in real contacts. The 25 electron barriers that were calculated at 0.6 eV or less, with 1.5 eV or more for holes, were 0.5 eV too low on average. About a fifth of the library was added after this comparison: most of its magnets, ordered alloys and semimetals, every crystal of over 24 atoms, and those with Pr, Nd or a noble gas. Eleven electron barriers with those metals, seven of them Cr's, were then 0.77 eV off, or 0.43 without Cr on BN, which was 2.2 eV too low. Three more were stopped unfinished.", "properties": {"electron barrier": {"bar": "missed, with an error in a change of substrate of 0.63 eV, against a bar of 0.40 and 1.31 for predicting no change", "least_change_taken_as_resolved": "0.65 eV"}, "hole barrier": {"bar": "missed, with an error in a change of substrate of 0.80 eV, against a bar of 0.40 and 1.71 for predicting no change", "least_change_taken_as_resolved": "0.8 eV"}}, "failed": {"a barrier's change between two metals on one substrate": "an error of 0.44 eV, against a bar of 0.40 and 0.38 for predicting no change", "work of separation": "an error in a change of 1.04 J/m², against a bar of 0.45 and 0.54 for predicting no change"}}, "known_limit": "Against measurements of liquid metals on crystals with a gap, this method's works of separation did worse than predicting no change. They are those of ideal, clean faces, and can be many times the measured ones, above all on diamond, SiC and nitrides.", "warnings": ["HSE06 can miss a magnet's gap by over 1 eV. It makes those of iron(III)'s and chromium(III)'s oxides too wide, and those of manganese(II)'s compounds too narrow.", "NiFe₂O₄ is an ordered cell, which stands for a crystal whose mixed atoms are usually disordered.", "Nothing tests how far the two crystals would react in time, or whether this interface could be grown. Other faces, endings or oxygen contents can give very different values."], "caution": "Some of these results are doubtful; see the notes after them.", "substrate": {"formula": "NiFe2O4", "space_group": "Imma", "lattice_lengths_A": [5.864, 5.865, 8.24], "face": "(100)", "cells_in_the_ending": 1, "outer_planes_before_relaxing": "FeO₂, Ni₂Fe₂O₄ at 1.5 Å, Fe₂O₄ at 3.0 Å (the cut goes through a plane of Fe₂O₄, and leaves it partly filled, with FeO₂)", "on_the_relaxed_bare_face": "each element's outermost atom lies at a depth of 0.0 Å for O, 0.2 Å for Fe and 1.5 Å for Ni", "hse06_gap_eV": 2.51, "r2scan_rvv10_gap_without_spin_orbit_coupling_eV": 0.65, "spin_orbit_coupling_included": false, "bare_ionisation_energy_eV": 6.81, "bare_electron_affinity_eV": 4.3}, "film": {"formula": "Ta2Si", "space_group": "I4/mcm", "lattice_lengths_A": [6.152, 6.152, 5.042], "face": "(101)", "cells_in_the_ending": 1, "outer_planes_before_relaxing": "Ta, Si at 0.3 Å, Ta at 0.7 Å, Ta at 1.9 Å", "on_the_relaxed_bare_face": "each element's outermost atom lies at a depth of 0.0 Å for Si and 0.1 Å for Ta", "note": "The lattice lengths are the unstrained crystal's, and the bare levels the strained film's.", "bare_work_function_eV": 4.06}, "fit": "2 cells of Ta₂Si(101) on 1 of NiFe₂O₄(100), with [010] along [010], in 48.3 Å² and 148 atoms; the film is strained by +3.6% and −4.7% in the plane and +0.9% along its normal", "values": {"electron_barrier_eV": 0.75, "hole_barrier_eV": 1.77, "work_of_separation_J_per_m2": 3.16, "shortest_distance_across_A": 2.04, "interface_dipole_eV": -0.99}, "standard_errors": {"electron_barrier_eV": 0.2, "hole_barrier_eV": 0.2, "interface_dipole_eV": 0.2}, "definitions": {"electron_barrier_eV": "The substrate's conduction edge less the Fermi level.", "hole_barrier_eV": "The Fermi level less the substrate's valence edge.", "work_of_separation_J_per_m2": "The energy to part the interface into two relaxed slabs, with the film still strained.", "shortest_distance_across_A": "The shortest distance between an atom of the substrate and one of the film.", "interface_dipole_eV": "How far joining raises the film's levels against the substrate's, from where a common vacuum level puts them.", "standard_errors": "Rough allowances for tied endings, a field in a slab, charge in r²SCAN's bands or a semimetal's gap on the k-mesh. They aren't statistical, and leave out the method's own error."}, "search": ["the learned potential PET-MAD, with D3's dispersion, relaxed 32 placings, and has a work of separation of 2.52 J/m² for this one", "NiFe₂O₄ ends, before relaxing and in one cell of its face, in FeO₂, Ni₂Fe₂O₄ at 1.5 Å, Fe₂O₄ at 3.0 Å (the cut goes through a plane of Fe₂O₄, and leaves it partly filled, with FeO₂)", "Ta₂Si ends, before relaxing and in one cell of its face, in Ta, Si at 0.3 Å, Ta at 0.7 Å, Ta at 1.9 Å", "NiFe₂O₄'s indices are on its ordered cell's axes, and its (100) is the (110) face of its parent spinel", "the potential has no spin, and was given Mg in place of Ni and Ga in place of Fe"], "other_endings": [], "bonding": "shortest distance across 2.04 Å (Ta–O, the film's atom first); contacts within 1.17 times their covalent radii and 0.7 Å of both atoms' shortest: Ta–O 12.4 per nm² at 2.04–2.70 Å, Si–Fe 2.1 per nm² at 2.30 Å, Ta–Fe 4.1 per nm² at 2.63–2.83 Å, Ta–Ni 2.1 per nm² at 2.64 Å", "magnetism": ["bulk NiFe₂O₄ is ferrimagnetic, with 1.5 µB on Ni, 4.0 µB on Fe and 3.8 µB on Fe (opposed) and 2.0 µB for each formula unit, which came lowest from 7 collinear starts in VASP's r²SCAN before it was relaxed, by 57 meV for each magnetic atom; longer and non-collinear orders weren't tried, and the real crystal's may differ", "in our DFT code's spheres, which differ from VASP's, its magnetic atoms nearest the interface have 2.6 µB on Fe, against 3.4 µB on Fe at the bare face; inside the slab they have 3.5 to 3.8 µB on Fe and 1.6 µB on Ni", "with spins started as in the bulk, the joined cell has 29.6 µB, and its parts 32.0"], "moments_of_the_structures_atoms_bohr_magnetons": [0.05, 3.33, 0.25, 1.54, 1.54, -3.25, -3.5, 0.04, 0.06, 0.04, 0.06, 0.04, 0.11, 3.68, 3.71, -0.02, 0.1, 1.55, 1.55, -3.53, -3.49, 0.12, 0.06, 0.12, 0.06, 0.04, 0.04, 3.79, 3.8, 0.05, 0.02, 1.55, 1.55, -3.53, -3.53, 0.1, 0.11, 0.1, 0.11, 0.04, 0.04, 3.81, 3.8, 0.04, 0.04, 1.55, 1.55, -3.53, -3.53, 0.1, 0.1, 0.1, 0.1, 0.04, 0.04, 3.8, 3.8, 0.04, 0.04, 1.55, 1.55, -3.53, -3.53, 0.1, 0.1, 0.1, 0.1, 0.03, 0.03, 3.8, 3.8, 0.05, 0.05, 1.55, 1.55, -3.53, -3.53, 0.1, 0.1, 0.11, 0.1, 0.03, 0.03, 3.79, 3.8, 0.05, 0.05, 1.56, 1.55, -3.52, -3.51, 0.08, 0.12, 0.08, 0.06, 0.05, 0.06, 3.75, 3.66, 0.07, 0.08, 1.27, 1.41, -3.21, -3.43, -0.05, 0.04, 0.01, 0.02, 0.08, 2.59, -0.04, -0.02, -0.0, 0.0, 0.0, 0.0, 0.01, 0.01, -0.0, -0.01, 0.0, -0.0, -0.01, -0.01, 0.0, 0.02, -0.02, -0.01, -0.01, -0.0, 0.0, -0.0, -0.0, -0.0, -0.01, -0.01, -0.0, 0.0, -0.02, -0.0, 0.01, -0.0, 0.0, -0.0, -0.02, -0.01, -0.03], "structure": {"cell_A": [[5.865, 0.0, 0.0], [0.0, 8.24, 0.0], [0.0, 0.0, 48.0]], "symbols": "O Fe O Ni Ni Fe Fe O O O O O O Fe Fe O O Ni Ni Fe Fe O O O O O O Fe Fe O O Ni Ni Fe Fe O O O O O O Fe Fe O O Ni Ni Fe Fe O O O O O O Fe Fe O O Ni Ni Fe Fe O O O O O O Fe Fe O O Ni Ni Fe Fe O O O O O O Fe Fe O O Ni Ni Fe Fe O O O O O O Fe Fe O O Ni Ni Fe Fe O O O O O Fe O Ta Si Ta Ta Si Ta Ta Si Ta Ta Si Ta Ta Si Ta Ta Si Ta Ta Si Ta Ta Si Ta Ta Si Ta Ta Si Ta Ta Si Ta Ta Si Ta", "substrate_atoms": 112, "positions_from_the_learned_potential_A": [[1.46, 0.15, 6.56], [1.47, 1.89, 6.8], [1.47, 3.67, 6.65], [2.81, 4.22, 8.07], [0.12, 4.22, 8.07], [4.4, 1.18, 8.5], [1.46, 7.28, 8.04], [2.94, 6.17, 8.15], [2.91, 2.11, 8.15], [5.85, 6.17, 8.15], [0.02, 2.11, 8.15], [4.4, 4.18, 9.38], [1.46, 4.0, 9.55], [4.4, 6.18, 9.38], [1.46, 2.09, 9.66], [4.4, 8.12, 9.68], [1.47, 0.17, 9.62], [0.02, 8.2, 11.06], [2.91, 8.2, 11.06], [1.47, 5.12, 11.04], [4.4, 3.23, 11.0], [0.06, 2.06, 11.05], [5.75, 6.16, 11.04], [2.88, 2.06, 11.05], [3.04, 6.16, 11.04], [1.47, 0.07, 12.44], [4.4, 8.17, 12.44], [1.47, 2.06, 12.5], [4.4, 6.18, 12.5], [1.47, 4.05, 12.56], [4.4, 4.19, 12.56], [2.93, 4.12, 13.97], [5.87, 4.12, 13.97], [4.4, 1.01, 13.97], [1.47, 7.23, 13.97], [3.01, 6.16, 13.97], [2.85, 2.08, 13.97], [5.79, 6.16, 13.97], [0.08, 2.08, 13.97], [4.4, 4.19, 15.38], [1.47, 4.05, 15.38], [4.4, 6.18, 15.43], [1.47, 2.06, 15.43], [4.4, 8.17, 15.49], [1.47, 0.07, 15.49], [0.0, 0.0, 16.9], [2.93, 0.0, 16.9], [1.47, 5.13, 16.9], [4.4, 3.11, 16.9], [0.08, 2.04, 16.9], [5.79, 6.2, 16.9], [2.85, 2.04, 16.9], [3.01, 6.2, 16.9], [1.47, 0.07, 18.31], [4.4, 8.17, 18.31], [1.47, 2.06, 18.37], [4.4, 6.18, 18.37], [1.47, 4.05, 18.42], [4.4, 4.19, 18.42], [2.93, 4.12, 19.83], [0.0, 4.12, 19.83], [4.4, 1.01, 19.83], [1.47, 7.23, 19.83], [3.01, 6.16, 19.83], [2.85, 2.08, 19.83], [5.79, 6.16, 19.83], [0.08, 2.08, 19.83], [4.4, 4.19, 21.24], [1.47, 4.05, 21.24], [4.4, 6.18, 21.3], [1.47, 2.06, 21.3], [4.4, 8.17, 21.36], [1.47, 0.07, 21.36], [0.0, 0.0, 22.76], [2.93, 0.0, 22.76], [1.47, 5.13, 22.76], [4.4, 3.11, 22.76], [0.08, 2.04, 22.76], [5.79, 6.2, 22.76], [2.85, 2.04, 22.76], [3.01, 6.2, 22.76], [1.47, 0.07, 24.17], [4.4, 8.17, 24.17], [1.47, 2.06, 24.23], [4.4, 6.18, 24.23], [1.47, 4.05, 24.29], [4.4, 4.19, 24.29], [2.92, 4.11, 25.69], [0.02, 4.12, 25.69], [4.39, 1.02, 25.64], [1.47, 7.27, 25.69], [3.02, 6.16, 25.69], [2.82, 2.08, 25.69], [5.78, 6.17, 25.69], [0.11, 2.07, 25.75], [4.42, 4.21, 27.08], [1.45, 4.05, 27.2], [4.39, 6.15, 27.11], [1.51, 2.12, 27.3], [4.39, 8.13, 27.11], [1.49, 0.1, 27.23], [5.82, 0.0, 28.39], [2.99, 0.06, 28.49], [1.5, 5.03, 28.81], [4.47, 3.02, 28.49], [0.1, 1.93, 28.77], [5.82, 6.25, 28.58], [2.95, 2.03, 28.55], [3.08, 6.24, 28.59], [4.32, 8.14, 29.99], [4.5, 6.19, 30.02], [4.56, 4.23, 29.96], [4.83, 7.68, 41.35], [3.92, 1.97, 41.44], [4.76, 4.52, 40.82], [2.95, 6.21, 39.63], [3.85, 0.5, 39.27], [2.95, 2.94, 38.97], [4.77, 4.59, 37.68], [3.86, 7.09, 37.34], [1.84, 5.45, 36.99], [2.95, 2.99, 35.72], [3.87, 5.47, 35.36], [2.96, 7.95, 35.04], [1.83, 5.49, 33.74], [3.87, 3.84, 33.44], [4.79, 6.32, 33.06], [3.0, 7.97, 31.82], [3.74, 2.19, 31.52], [2.73, 4.53, 31.25], [1.9, 3.56, 41.35], [0.98, 6.09, 41.44], [1.83, 0.4, 40.82], [0.02, 2.09, 39.63], [0.92, 4.62, 39.27], [0.02, 7.06, 38.97], [1.84, 0.47, 37.68], [0.93, 2.97, 37.34], [4.77, 1.33, 36.99], [0.02, 7.1, 35.72], [0.95, 1.34, 35.4], [0.03, 3.83, 35.05], [4.79, 1.37, 33.81], [0.94, 7.96, 33.43], [1.8, 2.25, 33.12], [5.78, 3.86, 31.67], [0.97, 6.43, 31.39], [5.81, 0.73, 31.28]], "relaxed_positions_A": [[1.46, 0.15, 6.56], [1.47, 1.89, 6.8], [1.47, 3.67, 6.65], [2.81, 4.22, 8.07], [0.12, 4.22, 8.07], [4.4, 1.18, 8.5], [1.46, 7.28, 8.04], [2.94, 6.17, 8.15], [2.91, 2.11, 8.15], [5.85, 6.17, 8.15], [0.02, 2.11, 8.15], [4.4, 4.18, 9.38], [1.46, 4.0, 9.55], [4.4, 6.18, 9.38], [1.46, 2.09, 9.66], [4.4, 8.12, 9.68], [1.47, 0.17, 9.62], [0.02, 8.2, 11.06], [2.91, 8.2, 11.06], [1.47, 5.12, 11.04], [4.4, 3.23, 11.0], [0.06, 2.06, 11.05], [5.75, 6.16, 11.04], [2.88, 2.06, 11.05], [3.04, 6.16, 11.04], [1.47, 0.07, 12.44], [4.4, 8.17, 12.44], [1.47, 2.06, 12.5], [4.4, 6.18, 12.5], [1.47, 4.05, 12.56], [4.4, 4.19, 12.56], [2.93, 4.12, 13.97], [5.87, 4.12, 13.97], [4.4, 1.01, 13.97], [1.47, 7.23, 13.97], [3.01, 6.16, 13.97], [2.85, 2.08, 13.97], [5.79, 6.16, 13.97], [0.08, 2.08, 13.97], [4.4, 4.19, 15.38], [1.47, 4.05, 15.38], [4.4, 6.18, 15.43], [1.47, 2.06, 15.43], [4.4, 8.17, 15.49], [1.47, 0.07, 15.49], [0.0, 0.0, 16.9], [2.93, 0.0, 16.9], [1.47, 5.13, 16.9], [4.4, 3.11, 16.9], [0.08, 2.04, 16.9], [5.79, 6.2, 16.9], [2.85, 2.04, 16.9], [3.01, 6.2, 16.9], [1.47, 0.07, 18.31], [4.4, 8.17, 18.31], [1.47, 2.06, 18.37], [4.4, 6.18, 18.37], [1.47, 4.05, 18.42], [4.4, 4.19, 18.42], [2.93, 4.12, 19.83], [0.0, 4.12, 19.83], [4.4, 1.01, 19.83], [1.47, 7.23, 19.83], [3.01, 6.16, 19.83], [2.85, 2.08, 19.83], [5.79, 6.16, 19.83], [0.08, 2.08, 19.83], [4.4, 4.19, 21.24], [1.47, 4.05, 21.24], [4.4, 6.18, 21.3], [1.47, 2.06, 21.3], [4.4, 8.17, 21.36], [1.47, 0.07, 21.36], [0.0, 0.0, 22.76], [2.93, 0.0, 22.76], [1.47, 5.13, 22.76], [4.4, 3.11, 22.76], [0.08, 2.04, 22.76], [5.79, 6.2, 22.76], [2.85, 2.04, 22.76], [3.01, 6.2, 22.76], [1.47, 0.07, 24.17], [4.4, 8.17, 24.17], [1.47, 2.06, 24.23], [4.4, 6.18, 24.23], [1.47, 4.05, 24.29], [4.4, 4.19, 24.29], [2.94, 4.09, 25.7], [-0.0, 4.1, 25.7], [4.42, 1.01, 25.69], [1.46, 7.18, 25.64], [3.0, 6.12, 25.71], [2.87, 2.07, 25.68], [5.77, 6.14, 25.7], [0.11, 2.06, 25.78], [4.41, 4.13, 27.12], [1.44, 3.99, 27.18], [4.35, 6.12, 27.2], [1.58, 2.06, 27.24], [4.38, 8.13, 27.2], [1.53, 0.05, 27.17], [5.96, -0.07, 28.42], [2.88, -0.02, 28.59], [1.5, 5.2, 28.56], [4.47, 2.97, 28.59], [0.11, 1.78, 29.01], [5.83, 6.26, 28.5], [2.95, 1.96, 28.53], [3.04, 6.17, 28.74], [4.21, 8.16, 30.06], [4.83, 6.32, 30.23], [4.62, 4.37, 29.95], [4.81, 7.74, 41.3], [3.89, 2.04, 41.39], [4.73, 4.58, 40.77], [2.93, 6.28, 39.57], [3.83, 0.56, 39.22], [2.92, 3.01, 38.92], [4.74, 4.66, 37.63], [3.83, 7.15, 37.29], [1.81, 5.51, 36.94], [2.91, 3.07, 35.63], [3.84, 5.53, 35.32], [2.92, 8.01, 34.98], [1.85, 5.56, 33.66], [3.86, 3.88, 33.33], [4.79, 6.35, 33.06], [3.01, 8.03, 31.71], [3.8, 2.31, 31.48], [2.86, 4.78, 31.05], [1.87, 3.62, 41.3], [0.96, 6.16, 41.39], [1.8, 0.46, 40.77], [-0.01, 2.16, 39.57], [0.89, 4.68, 39.22], [-0.01, 7.13, 38.92], [1.81, 0.54, 37.63], [0.9, 3.03, 37.29], [4.75, 1.39, 36.94], [-0.01, 7.2, 35.63], [0.93, 1.42, 35.32], [-0.02, 3.89, 34.99], [4.8, 1.4, 33.7], [0.92, 8.03, 33.3], [1.78, 2.26, 33.0], [5.84, 4.06, 31.62], [0.98, 6.52, 31.33], [5.93, 0.9, 30.88]], "largest_force_eV_per_A": 0.077}, "notes_on_the_results": {"warnings": ["NiFe₂O₄'s bare levels, and so the dipole, are those of its partly filled plane, and may be far from a real surface's. So may the line-up, where the crystals hardly bond.", "The Fermi level has reached r²SCAN's own conduction band, whose carriers hold it back, so the barriers are less sure. The edges are read just behind the relaxed atoms."]}, "run_times": ["structure search with the learned potential PET-MAD and D3 (148 atoms): 416 s on 16 vCPUs (AMD EPYC).", "r²SCAN+rVV10 potentials and edges of a bulk crystal in our DFT code (14 atoms): 14 s on 16 vCPUs (AMD EPYC).", "HSE06 band edges of a bulk crystal in our DFT code (14 atoms): 34 s on 16 vCPUs (AMD EPYC).", "r²SCAN+rVV10 relaxation of a slab in our DFT code, 3 runs (36 to 148 atoms): 45 to 3,062 s each on 16 vCPUs (Intel Xeon).", "r²SCAN+rVV10 single point of a slab in our DFT code, 2 runs (112 to 148 atoms): 207 to 624 s each on 60 vCPUs (Intel Xeon).", "r²SCAN+rVV10 single point of a slab in our DFT code (36 atoms): 36 s on 16 vCPUs (Intel Xeon)."]}